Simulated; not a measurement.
{"reaction": "Ti(N(CH3)2)3Cp + N2H4 → Ti(N(CH3)2)3(NH2NH) + CpH", "what": "Protolysis in the gas: the NH2NH of N2H4 takes the place of Cp on Ti, and that leaves with its H.", "abbreviations": {"CpH": "cyclopentadiene, C5H6", "Cp": "cyclopentadienyl, C5H5"}, "about": "One reaction of two uncharged molecules in the gas. The first is a precursor for atomic layer or chemical vapour deposition, a fragment of one or the product of its earlier exchanges, and the other a co-reactant, etchant, by-product or radical that it may meet. Such reactions run where doses overlap, and are only analogues of those on a surface. The reaction was listed by rule, so the same pair may react faster in another way, and its molecules may never have been made. Each is taken as a monomer, though some, such as BH3 and many of Al's, dimerise. Formulas show which atoms are joined, and no multiple bonds.", "method": {"program": "PySCF 2.15.1, in Gaussian basis sets with density fitting. Elements beyond Kr have scalar-relativistic core potentials, and lighter ones no relativity.", "search": "The learned potential OrbMol-v2 searched each molecule's shapes, conformers and spins. It sought the path from random guesses with the bonds half made, and by drawing the free molecules together, and followed each saddle down on both sides. Isomers of one complex are taken to interconvert freely.", "structures": "The lowest few forms of each molecule and the lowest path's saddles were relaxed in ωB97X-D3(BJ), in def2-TZVP with def2-SVP on C and H. So were that path's intermediates, and the reactants' complex and the deepest one where the potential binds them by over 34 kJ/mol, in one whole spin. That functional also gave the harmonic vibrations (by finite differences), the dipoles, the Mayer bond orders and the Hirshfeld charges, whose free atoms are spherical, spin-restricted Hartree–Fock ones.", "energies": "Single points on those structures in def2-TZVPD, with no counterpoise correction. ωB97M-V is the main method, and each molecule has the spin that is lowest in it. Open shells are unrestricted, and so is a singlet saddle, pair's complex or molecule with a partly filled d shell, where ωB97X-D3(BJ) finds that lower. Those states were tested for stability only in that functional, from which the others start. The d⁰ molecules of Cr, Ru and Os were tested too, unless a doubt says otherwise, but are taken as open shells only where all four functionals prefer that by 8 kJ/mol or more, since exact exchange favours it. Other singlet molecules are restricted and untested. r²SCAN has no exact exchange, and usually puts barriers too low. Spin–orbit coupling is left out, but for the levels of free O, OH and halogen atoms, which are from separate first-order PBE0 runs in our DFT code.", "thermal_terms": "Ideal gases at 1 bar, of rigid rotors with unscaled harmonic vibrations, each in one conformer. The entropy of modes under about 100 cm⁻¹ is damped by Grimme's formula. All the methods share these terms.", "rates": "Transition-state theory from the free reactants over each saddle, with Eckart's tunnelling. That is in series with their meeting, as hard spheres 5 Å across, and with the products' parting, by detailed balance with such a meeting (or for a single product, with its falling apart at kT/h). They're forward rates, in the limit of high pressure, with any complex in a steady state. An error of 10 kJ/mol changes one eightfold at 300 °C. The shared entropies' error can be tenfold too, and isn't in the spread."}, "known_errors": ["Against measurements on small molecules, ωB97M-V missed three of our five marks. Its reaction enthalpies are off by 7 kJ/mol on average (8%) in 27 cases with no transition metal, which passed, and by 20 (24%) in 14 with one, which missed. Its 16 rates of abstraction are off threefold on average, which passed. Its 12 other rates are off twentyfold, and their changes between like cases by 106%, which missed. The worst are its only two of transition metals: Ti(NMe2)4 with NH3 is ten million times too slow, for no known reason, and Fe(CO)4 with H2, which changes spin, 20,000 times too fast. Its 20 activation energies are off by 7 kJ/mol (42%), which missed. In that order CCSD(T), which lacks that Ti case, is off by 6%, 16%, elevenfold, eightfold and 21%. Four more cases have no calculated rate. Nearly all the rates are of silanes and germanes, and none is of Mo, W, Ru, Rh or Ir, nor of an exchange between centres, a silylation, an addition to an oxo or a transfer of O.", "In 47 random cases with a rate, most of them small, a separate search from other random starts gave one over ten times higher in 1 (2%), by 300,000 times, and over ten times lower in 2.", "DFT refines only the potential's lowest saddle for a stage, unless that fails. "], "molecules": {"Ti(N(CH3)2)3Cp": {"spin": "singlet", "reacting_bonds": ["Ti–C 2.39 Å, order 0.39; summed over that group's 5 donor atoms, 1.74"], "dipole_D": 0.39, "symmetry_number": 1}, "N2H4": {"spin": "singlet", "reacting_bonds": ["H–N 1.02 Å, order 0.99"], "dipole_D": 2.04, "symmetry_number": 2}, "Ti(N(CH3)2)3(NH2NH)": {"spin": "singlet", "reacting_bonds": ["Ti–N 1.92 Å, order 0.84; summed over that group's 2 donor atoms, 1.14"], "dipole_D": 2.45, "symmetry_number": 1}, "CpH": {"spin": "singlet", "reacting_bonds": ["H–C 1.11 Å, order 0.92"], "dipole_D": 0.49, "symmetry_number": 2}}, "reaction_enthalpy_at_298_K_kJ_mol": {"ωB97M-V": 42.9, "PW6B95-D3(BJ)": 53.8, "PBE0-D3(BJ)": 42.4, "r²SCAN-D4": 39.0, "range": "14.8 kJ/mol, 33% of their mean size", "signs": "agree"}, "of_which_zero_point_kJ_mol": -9.2, "reaction_entropy_at_298_K_J_mol_K": 32.1, "ωB97M-V_reaction_free_energy_at_1_bar_kJ_mol": {"100 °C": 31.2, "200 °C": 28.4, "300 °C": 25.6, "400 °C": 22.9}, "paths": [{"whole_spin": "singlet", "tries": 248, "path": "The lowest found. A lower one may exist.", "stages": [{"saddle_between": "the reactants' complex and the products' complex, by descents in DFT", "imaginary_mode_cm-1": "1473i", "enthalpy_over_the_free_reactants_at_298_K_kJ_mol": {"ωB97M-V": 85.7, "PW6B95-D3(BJ)": 88.0, "PBE0-D3(BJ)": 62.9, "r²SCAN-D4": 54.1, "range": "33.9 kJ/mol, 47% of their mean size", "signs": "agree"}, "of_which_zero_point_kJ_mol": -14.1, "entropy_at_298_K_J_mol_K": -165.2, "parting": ["Ti–C 3.70 Å, order 0.05; summed over that group's 5 donor atoms, 0.10", "H–N 1.31 Å, order 0.36"], "forming": ["Ti–N 2.06 Å, order 0.58; summed over that group's 2 donor atoms, 1.05", "H–C 1.41 Å, order 0.55"], "charge_on_the_first_reactants_atoms_e": -0.21, "structure_Å": "Ti 0.00 0.00 0.00; C -2.99 0.67 0.29; H -2.64 1.72 0.28; H -3.57 0.51 1.21; H -3.68 0.53 -0.57; N -1.86 -0.23 0.21; C -2.25 -1.63 0.18; H -2.80 -1.91 1.10; H -2.90 -1.86 -0.69; H -1.37 -2.28 0.11; C 1.69 -1.75 -1.73; H 1.44 -2.82 -1.87; H 2.33 -1.67 -0.84; H 2.28 -1.42 -2.61; N 0.49 -0.95 -1.56; C -0.40 -1.03 -2.70; H -1.31 -0.44 -2.52; H -0.71 -2.08 -2.90; H 0.07 -0.65 -3.62; C 0.25 -1.36 2.63; H -0.83 -1.46 2.46; H 0.67 -2.37 2.83; H 0.39 -0.76 3.55; N 0.91 -0.74 1.50; C 2.32 -0.53 1.75; H 2.84 -1.48 1.96; H 2.82 -0.07 0.88; H 2.48 0.15 2.62; C -0.58 3.72 1.48; H -1.36 4.42 1.15; C -0.81 2.66 2.44; H -1.76 2.17 2.63; C 0.40 2.33 3.03; H 0.57 1.53 3.75; C 1.41 3.23 2.53; H 2.47 3.22 2.82; C 0.82 4.09 1.63; H 1.31 4.91 1.09; N -0.16 1.98 -0.56; H -0.32 2.32 -1.50; H -0.46 2.86 0.36; N 1.24 1.72 -0.33; H 1.80 1.76 -1.17; H 1.58 2.35 0.39"}]}], "rates": {"°C": [100, 200, 300, 400], "log10_rate_constant_cm3_per_molecule_and_s": {"ωB97M-V": [-26.5, -24.1, -22.5, -21.3], "PW6B95-D3(BJ)": [-26.8, -24.4, -22.7, -21.5], "PBE0-D3(BJ)": [-23.4, -21.6, -20.4, -19.6], "r²SCAN-D4": [-22.2, -20.7, -19.6, -18.9], "range": [4.6, 3.7, 3.1, 2.6]}, "ωB97M-V_log10_chance_per_collision": [-17.1, -14.8, -13.2, -12.1], "ωB97M-V_limited_at_300_°C_by": "a saddle", "ωB97M-V_tunnelling_factor_at_the_highest_saddle": [4.9, 2.5, 1.9, 1.6]}, "doubts": ["Some of these results are doubtful; see the notes after them."], "notes_on_the_results": {"doubts": ["On the potential the singlet saddle's descent towards the reactants stops in a strained form, about 52 kJ/mol over them. The way between the two wasn't sought, so the barrier may be higher."]}, "run_times": ["search over shapes, conformers and spins, with the learned potential OrbMol-v2, 2 runs (33 to 38 atoms): 132 to 296 s each on 16 vCPUs (AMD EPYC).", "ωB97X-D3(BJ) relaxations and vibrations, and single points in four functionals, in PySCF, 2 runs (33 to 38 atoms): 4,166 to 7,321 s each on 16 vCPUs (AMD EPYC, Intel Xeon).", "search over shapes, conformers and spins, with the learned potential OrbMol-v2, 2 runs (6 to 11 atoms): 16 to 20 s each on 4 vCPUs (AMD EPYC).", "ωB97X-D3(BJ) relaxations and vibrations, and single points in four functionals, in PySCF, 2 runs (6 to 11 atoms): 35 to 154 s each on 4 vCPUs (AMD EPYC).", "search for a reaction's path, with the learned potential OrbMol-v2 (44 atoms): 5,883 s on 16 vCPUs (AMD EPYC).", "ωB97X-D3(BJ) saddle search and vibrations, and single points in four functionals, in PySCF (44 atoms): 12,142 s on 32 vCPUs (AMD EPYC).", "ωB97X-D3(BJ) descents from a saddle, in PySCF (44 atoms): 9,632 s on 32 vCPUs (AMD EPYC).", "search for a reaction's path, with the learned potential OrbMol-v2 (44 atoms): 4,008 s on 32 vCPUs (AMD EPYC)."]}